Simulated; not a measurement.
{"material": "Fdd2 Y₃Ge₅(010) on P4₂/mnm TiO₂(100)", "family": "metals on semiconductors and insulators", "design": {"substrate": "TiO2", "film": "Y3Ge5", "fit": 1}, "method": "One abrupt interface between two stoichiometric slabs in vacuum, at 0 K, with the film strained to the substrate. Indices are on the axes of each space group's standard setting. Each crystal was relaxed beforehand in r²SCAN+rVV10 in VASP. The learned potential PET-MAD ranked its faces and endings, and with D3 chose the arrangement, and but for magnetic metals and some other magnets set the film's thinning and inner displacements and each slab's far face, which DFT holds as they are. r²SCAN+rVV10 in our DFT code (PAW, 480 eV, dipole correction) relaxed up to 6 Å on each side of the interface, and the same atoms of each slab alone, for up to three pairs of endings. The values are those of the pair with the highest work of separation less the cost of its two cuts, which is the potential's less what the bare slabs gain in DFT. Band edges are those of the unstrained bulk crystals in HSE06, plus any spin–orbit shift from r²SCAN in VASP, lined up by the atoms' potentials in each slab's middle, and followed to the interface along any field there.", "check_against_measurements": {"summary": "The barriers were compared with published measurements on 249 pairs, whatever face was measured and with a pair's two barriers related by its measured gap, and were 0.45 eV off for electrons and 0.53 for holes (root mean square), with the largest misses on wide gaps. Their differences between two substrates under one metal beat predicting none, though for electrons only narrowly without the gaps of over 5 eV, but those between two metals on one substrate didn't: they were 0.44 eV off against 0.38, though 70% of those measured at 0.2 eV or more had the right sign. The works were compared with those of 62 pairs, mostly from liquid drops on ceramics or glass and then raised by 28% (the median by which the solid metals' calculated surface energies exceed their liquids' measured surface tensions), and were 0.76 J/m² too high on average, most of all on nitrides, SiC and diamond, and their differences were worse than predicting none (1.04 against 0.54 J/m²). The dipole is unchecked. Where two metals' barriers were calculated to differ by 0.65 eV or more, the measured difference was typically a third of that, so a ranking of metals is the calculation's, and may not hold in real contacts. The 25 electron barriers that were calculated at 0.6 eV or less, with 1.5 eV or more for holes, were 0.5 eV too low on average. About a fifth of the library was added after this comparison: most of its magnets, ordered alloys and semimetals, every crystal of over 24 atoms, and those with Pr, Nd or a noble gas. Eleven electron barriers with those metals, seven of them Cr's, were then 0.77 eV off, or 0.43 without Cr on BN, which was 2.2 eV too low. Three more were stopped unfinished.", "properties": {"electron barrier": {"bar": "missed, with an error in a change of substrate of 0.63 eV, against a bar of 0.40 and 1.31 for predicting no change", "least_change_taken_as_resolved": "0.65 eV"}, "hole barrier": {"bar": "missed, with an error in a change of substrate of 0.80 eV, against a bar of 0.40 and 1.71 for predicting no change", "least_change_taken_as_resolved": "0.8 eV"}}, "failed": {"a barrier's change between two metals on one substrate": "an error of 0.44 eV, against a bar of 0.40 and 0.38 for predicting no change", "work of separation": "an error in a change of 1.04 J/m², against a bar of 0.45 and 0.54 for predicting no change"}}, "known_limit": "Against measurements of liquid metals on crystals with a gap, this method's works of separation did worse than predicting no change. They are those of ideal, clean faces, and can be many times the measured ones, above all on diamond, SiC and nitrides.", "warnings": ["Nothing tests how far the two crystals would react in time, or whether this interface could be grown. Other faces, endings or oxygen contents can give very different values."], "caution": "Some of these results are doubtful; see the notes after them.", "substrate": {"formula": "TiO2", "space_group": "P4_2/mnm", "lattice_lengths_A": [4.587, 4.587, 2.957], "face": "(100)", "cells_in_the_ending": 1, "outer_planes_before_relaxing": "O, Ti at 0.9 Å, O at 1.8 Å, O at 2.3 Å", "on_the_relaxed_bare_face": "each element's outermost atom lies at a depth of 0.0 Å for O and 1.0 Å for Ti", "hse06_gap_eV": 3.37, "r2scan_rvv10_gap_without_spin_orbit_coupling_eV": 2.21, "spin_orbit_coupling_included": false, "bare_ionisation_energy_eV": 8.38, "bare_electron_affinity_eV": 5.0}, "film": {"formula": "Y3Ge5", "space_group": "Fdd2", "lattice_lengths_A": [5.744, 17.311, 13.691], "face": "(010)", "cells_in_the_ending": 1, "outer_planes_before_relaxing": "YGe, Ge at 1.1 Å, YGe at 1.5 Å, YGe at 2.9 Å", "on_the_relaxed_bare_face": "each element's outermost atom lies at a depth of 0.0 Å for Ge and 0.3 Å for Y", "note": "The lattice lengths are the unstrained crystal's, and the bare levels the strained film's.", "bare_work_function_eV": 3.62}, "fit": "2 cells of Y₃Ge₅(010) on 6 of TiO₂(100), with [100] along [001], in 81.4 Å² and 192 atoms; the film is strained by +3.0% and +0.5% in the plane and −0.7% along its normal", "values": {"electron_barrier_eV": 0.47, "hole_barrier_eV": 2.9, "work_of_separation_J_per_m2": 1.31, "shortest_distance_across_A": 2.16, "interface_dipole_eV": -1.86}, "standard_errors": {"electron_barrier_eV": 0.2, "hole_barrier_eV": 0.2, "interface_dipole_eV": 0.2}, "definitions": {"electron_barrier_eV": "The substrate's conduction edge less the Fermi level.", "hole_barrier_eV": "The Fermi level less the substrate's valence edge.", "work_of_separation_J_per_m2": "The energy to part the interface into two relaxed slabs, with the film still strained.", "shortest_distance_across_A": "The shortest distance between an atom of the substrate and one of the film.", "interface_dipole_eV": "How far joining raises the film's levels against the substrate's, from where a common vacuum level puts them.", "standard_errors": "Rough allowances for tied endings, a field in a slab, charge in r²SCAN's bands or a semimetal's gap on the k-mesh. They aren't statistical, and leave out the method's own error."}, "search": ["the learned potential PET-MAD, with D3's dispersion, relaxed 32 placings of 2 pairs of endings, and has a work of separation of 1.53 J/m² for this one", "TiO₂ ends, before relaxing and in one cell of its face, in O, Ti at 0.9 Å, O at 1.8 Å, O at 2.3 Å", "Y₃Ge₅ ends, before relaxing and in one cell of its face, in YGe, Ge at 1.1 Å, YGe at 1.5 Å, YGe at 2.9 Å"], "other_endings": ["in the same DFT with Y₃Ge₅ ending in Ge, YGe at 0.4 Å, YGe at 1.7 Å, Ge at 2.1 Å, which ranks 0.51 J/m² behind: electron barrier 0.46 eV, hole barrier 2.91 eV, dipole −1.56 eV and work of separation 0.80 J/m², with a bare work function of 3.91 eV for Y₃Ge₅ and Y–O nearest across (its joined cell's furthest atom, of Y, moved 0.83 Å; less sure, for charge in r²SCAN's own bands)"], "bonding": "shortest distance across 2.16 Å (Y–O, the film's atom first); contacts within 1.17 times their covalent radii and 0.7 Å of both atoms' shortest: Y–O 8.6 per nm² at 2.16–2.48 Å, Ge–Ti 2.5 per nm² at 3.09–3.19 Å", "structure": {"cell_A": [[5.915, 0.0, 0.0], [0.0, 13.762, 0.0], [0.0, 0.0, 44.8]], "symbols": "O Ti O O Ti O O Ti O O Ti O O Ti O O Ti O O Ti O O Ti O O Ti O O Ti O O Ti O O Ti O O Ti O O Ti O O Ti O O Ti O O Ti O O Ti O O Ti O O Ti O O Ti O O Ti O O Ti O O Ti O O Ti O O Ti O O Ti O O Ti O O Ti O O Ti O O Ti O O Ti O O Ti O O Ti O O Ti O O Ti O O Ti O O Ti O O Ti O O Ti O O Ti O O Ti O O Ti O O Ti O O Ti O O Ti O O Ti O O Ti O Ge Y Ge Ge Y Ge Y Ge Ge Y Ge Ge Y Ge Y Ge Ge Y Ge Ge Y Ge Y Ge Ge Y Ge Ge Y Ge Y Ge Ge Y Ge Ge Y Ge Y Ge Ge Y Ge Ge Y Ge Y Ge", "substrate_atoms": 144, "positions_from_the_learned_potential_A": [[5.91, 1.71, 6.9], [1.48, 2.21, 7.87], [0.0, 3.41, 8.65], [1.48, 1.0, 9.24], [5.91, 13.73, 10.11], [1.48, 3.74, 11.01], [0.0, 1.45, 11.52], [1.48, 2.29, 12.43], [0.0, 3.19, 13.33], [1.48, 0.9, 13.82], [0.0, 0.0, 14.72], [1.48, 3.69, 15.62], [0.0, 1.4, 16.12], [1.48, 2.29, 17.02], [0.0, 3.19, 17.91], [1.48, 0.9, 18.41], [0.0, 0.0, 19.31], [1.48, 3.71, 20.2], [5.89, 1.44, 20.71], [1.48, 2.33, 21.52], [0.07, 3.32, 22.49], [1.41, 1.09, 23.05], [0.03, 13.71, 23.88], [1.45, 4.09, 25.29], [5.91, 6.3, 6.9], [1.48, 6.8, 7.87], [0.0, 8.0, 8.65], [1.48, 5.59, 9.24], [5.91, 4.55, 10.11], [1.48, 8.33, 11.01], [0.0, 6.04, 11.52], [1.48, 6.88, 12.43], [0.0, 7.78, 13.33], [1.48, 5.49, 13.82], [0.0, 4.59, 14.72], [1.48, 8.28, 15.62], [0.0, 5.98, 16.12], [1.48, 6.88, 17.02], [0.0, 7.78, 17.91], [1.48, 5.49, 18.41], [0.0, 4.59, 19.31], [1.47, 8.29, 20.31], [0.04, 5.96, 20.84], [1.47, 6.88, 21.68], [5.85, 7.86, 22.59], [1.45, 5.76, 23.46], [5.81, 4.4, 23.95], [1.46, 8.51, 24.83], [5.91, 10.89, 6.9], [1.48, 11.39, 7.87], [0.0, 12.59, 8.65], [1.48, 10.18, 9.24], [5.91, 9.14, 10.11], [1.48, 12.91, 11.01], [0.0, 10.62, 11.52], [1.48, 11.47, 12.43], [0.0, 12.37, 13.33], [1.48, 10.07, 13.82], [0.0, 9.18, 14.72], [1.48, 12.86, 15.62], [0.0, 10.57, 16.12], [1.48, 11.47, 17.02], [0.0, 12.37, 17.91], [1.48, 10.07, 18.41], [0.0, 9.18, 19.31], [1.47, 12.9, 20.26], [0.01, 10.59, 20.76], [1.48, 11.48, 21.56], [0.02, 12.46, 22.59], [1.49, 10.3, 23.15], [5.9, 9.22, 23.77], [1.62, 13.4, 24.96], [2.96, 1.71, 6.9], [4.43, 2.21, 7.87], [2.96, 3.41, 8.65], [4.44, 1.0, 9.24], [2.95, 13.73, 10.11], [4.44, 3.74, 11.01], [2.96, 1.45, 11.52], [4.44, 2.29, 12.43], [2.96, 3.19, 13.33], [4.44, 0.9, 13.82], [2.96, 0.0, 14.72], [4.44, 3.69, 15.62], [2.96, 1.4, 16.12], [4.44, 2.29, 17.02], [2.96, 3.19, 17.91], [4.44, 0.9, 18.41], [2.96, 0.0, 19.31], [4.43, 3.75, 20.25], [2.98, 1.39, 20.77], [4.45, 2.35, 21.57], [2.89, 3.28, 22.51], [4.53, 1.12, 23.07], [2.97, 0.14, 23.56], [4.41, 3.53, 24.74], [2.96, 6.3, 6.9], [4.43, 6.8, 7.87], [2.96, 8.0, 8.65], [4.44, 5.59, 9.24], [2.95, 4.55, 10.11], [4.44, 8.33, 11.01], [2.96, 6.04, 11.52], [4.44, 6.88, 12.43], [2.96, 7.78, 13.33], [4.44, 5.49, 13.82], [2.96, 4.59, 14.72], [4.44, 8.28, 15.62], [2.96, 5.98, 16.12], [4.44, 6.88, 17.02], [2.96, 7.78, 17.91], [4.44, 5.49, 18.41], [2.96, 4.59, 19.31], [4.43, 8.26, 20.26], [2.91, 5.96, 20.84], [4.43, 6.83, 21.6], [3.01, 7.85, 22.6], [4.44, 5.52, 23.14], [3.03, 4.47, 23.95], [4.43, 8.86, 25.04], [2.96, 10.89, 6.9], [4.43, 11.39, 7.87], [2.96, 12.59, 8.65], [4.44, 10.18, 9.24], [2.95, 9.14, 10.11], [4.44, 12.91, 11.01], [2.96, 10.62, 11.52], [4.44, 11.47, 12.43], [2.96, 12.37, 13.33], [4.44, 10.07, 13.82], [2.96, 9.18, 14.72], [4.44, 12.86, 15.62], [2.96, 10.57, 16.12], [4.44, 11.47, 17.02], [2.96, 12.37, 17.91], [4.44, 10.07, 18.41], [2.96, 9.18, 19.31], [4.45, 12.89, 20.25], [2.96, 10.59, 20.76], [4.45, 11.48, 21.55], [2.96, 12.49, 22.48], [4.41, 10.29, 23.07], [2.95, 9.18, 23.79], [4.36, 13.27, 24.85], [3.51, 5.26, 37.9], [3.3, 13.33, 37.64], [0.17, 0.76, 37.8], [1.73, 4.09, 36.58], [4.82, 3.04, 36.38], [2.03, 1.68, 36.16], [3.32, 6.36, 34.91], [0.4, 5.54, 34.91], [4.42, 1.61, 33.85], [1.76, 3.01, 33.51], [4.8, 4.09, 33.46], [0.36, 0.67, 32.16], [3.24, 13.34, 32.09], [2.97, 5.08, 31.79], [4.69, 2.94, 30.67], [1.73, 2.39, 30.55], [0.8, 4.82, 29.59], [0.25, 13.63, 29.32], [3.12, 0.72, 29.24], [4.75, 4.23, 27.97], [1.86, 3.17, 27.36], [4.74, 1.81, 27.45], [1.37, 6.53, 25.74], [4.3, 6.01, 26.23], [0.56, 12.14, 37.9], [0.34, 6.45, 37.64], [3.13, 7.64, 37.8], [4.68, 10.97, 36.58], [1.86, 9.92, 36.38], [4.99, 8.56, 36.16], [0.36, 13.24, 34.91], [3.35, 12.42, 34.91], [1.46, 8.49, 33.85], [4.72, 9.89, 33.51], [1.84, 10.97, 33.46], [3.32, 7.56, 32.16], [0.28, 6.46, 32.09], [0.01, 11.96, 31.79], [1.72, 9.73, 30.73], [4.65, 9.06, 30.6], [3.85, 11.57, 29.7], [3.25, 6.43, 29.26], [0.13, 7.38, 29.33], [1.79, 11.0, 27.96], [4.53, 8.91, 27.22], [1.66, 8.57, 27.88], [3.09, 13.15, 26.59], [5.3, 11.61, 27.57]], "relaxed_positions_A": [[5.91, 1.71, 6.9], [1.48, 2.21, 7.87], [0.0, 3.41, 8.65], [1.48, 1.0, 9.24], [5.91, 13.73, 10.11], [1.48, 3.74, 11.01], [0.0, 1.45, 11.52], [1.48, 2.29, 12.43], [0.0, 3.19, 13.33], [1.48, 0.9, 13.82], [0.0, 0.0, 14.72], [1.48, 3.69, 15.62], [0.0, 1.4, 16.12], [1.48, 2.29, 17.02], [0.0, 3.19, 17.91], [1.48, 0.9, 18.41], [0.0, 0.0, 19.31], [1.49, 3.66, 20.17], [5.89, 1.42, 20.71], [1.47, 2.33, 21.53], [0.07, 3.32, 22.49], [1.41, 1.08, 23.05], [0.03, 13.71, 23.88], [1.45, 4.06, 25.3], [5.91, 6.3, 6.9], [1.48, 6.8, 7.87], [0.0, 8.0, 8.65], [1.48, 5.59, 9.24], [5.91, 4.55, 10.11], [1.48, 8.33, 11.01], [0.0, 6.04, 11.52], [1.48, 6.88, 12.43], [0.0, 7.78, 13.33], [1.48, 5.49, 13.82], [0.0, 4.59, 14.72], [1.48, 8.28, 15.62], [0.0, 5.98, 16.12], [1.48, 6.88, 17.02], [0.0, 7.78, 17.91], [1.48, 5.49, 18.41], [0.0, 4.59, 19.31], [1.48, 8.27, 20.28], [0.05, 5.93, 20.82], [1.48, 6.88, 21.68], [5.85, 7.85, 22.58], [1.47, 5.74, 23.46], [5.83, 4.38, 23.98], [1.47, 8.46, 24.81], [5.91, 10.89, 6.9], [1.48, 11.39, 7.87], [0.0, 12.59, 8.65], [1.48, 10.18, 9.24], [5.91, 9.14, 10.11], [1.48, 12.91, 11.01], [0.0, 10.62, 11.52], [1.48, 11.47, 12.43], [0.0, 12.37, 13.33], [1.48, 10.07, 13.82], [0.0, 9.18, 14.72], [1.48, 12.86, 15.62], [0.0, 10.57, 16.12], [1.48, 11.47, 17.02], [0.0, 12.37, 17.91], [1.48, 10.07, 18.41], [0.0, 9.18, 19.31], [1.47, 12.88, 20.24], [0.01, 10.56, 20.75], [1.48, 11.49, 21.55], [0.02, 12.45, 22.59], [1.49, 10.28, 23.16], [5.91, 9.21, 23.77], [1.62, 13.39, 24.96], [2.96, 1.71, 6.9], [4.43, 2.21, 7.87], [2.96, 3.41, 8.65], [4.44, 1.0, 9.24], [2.95, 13.73, 10.11], [4.44, 3.74, 11.01], [2.96, 1.45, 11.52], [4.44, 2.29, 12.43], [2.96, 3.19, 13.33], [4.44, 0.9, 13.82], [2.96, 0.0, 14.72], [4.44, 3.69, 15.62], [2.96, 1.4, 16.12], [4.44, 2.29, 17.02], [2.96, 3.19, 17.91], [4.44, 0.9, 18.41], [2.96, 0.0, 19.31], [4.43, 3.72, 20.23], [2.99, 1.36, 20.78], [4.45, 2.35, 21.56], [2.9, 3.28, 22.51], [4.54, 1.11, 23.08], [2.98, 0.14, 23.56], [4.41, 3.53, 24.72], [2.96, 6.3, 6.9], [4.43, 6.8, 7.87], [2.96, 8.0, 8.65], [4.44, 5.59, 9.24], [2.95, 4.55, 10.11], [4.44, 8.33, 11.01], [2.96, 6.04, 11.52], [4.44, 6.88, 12.43], [2.96, 7.78, 13.33], [4.44, 5.49, 13.82], [2.96, 4.59, 14.72], [4.44, 8.28, 15.62], [2.96, 5.98, 16.12], [4.44, 6.88, 17.02], [2.96, 7.78, 17.91], [4.44, 5.49, 18.41], [2.96, 4.59, 19.31], [4.44, 8.23, 20.23], [2.91, 5.93, 20.82], [4.44, 6.83, 21.58], [3.02, 7.84, 22.59], [4.45, 5.52, 23.16], [3.03, 4.49, 23.93], [4.44, 8.85, 25.04], [2.96, 10.89, 6.9], [4.43, 11.39, 7.87], [2.96, 12.59, 8.65], [4.44, 10.18, 9.24], [2.95, 9.14, 10.11], [4.44, 12.91, 11.01], [2.96, 10.62, 11.52], [4.44, 11.47, 12.43], [2.96, 12.37, 13.33], [4.44, 10.07, 13.82], [2.96, 9.18, 14.72], [4.44, 12.86, 15.62], [2.96, 10.57, 16.12], [4.44, 11.47, 17.02], [2.96, 12.37, 17.91], [4.44, 10.07, 18.41], [2.96, 9.18, 19.31], [4.45, 12.86, 20.22], [2.96, 10.56, 20.74], [4.45, 11.48, 21.55], [2.96, 12.48, 22.48], [4.43, 10.26, 23.06], [2.96, 9.18, 23.79], [4.36, 13.23, 24.84], [3.49, 5.26, 37.96], [3.27, 13.33, 37.7], [0.15, 0.76, 37.86], [1.7, 4.09, 36.64], [4.79, 3.04, 36.43], [2.01, 1.68, 36.22], [3.29, 6.36, 34.97], [0.37, 5.54, 34.97], [4.4, 1.61, 33.91], [1.74, 3.01, 33.57], [4.77, 4.09, 33.52], [0.33, 0.67, 32.22], [3.21, 13.34, 32.15], [2.94, 5.08, 31.85], [4.67, 2.94, 30.72], [1.7, 2.33, 30.6], [0.7, 4.89, 29.55], [0.26, 13.6, 29.35], [3.12, 0.7, 29.28], [4.66, 4.16, 27.98], [1.78, 3.12, 27.4], [4.74, 1.78, 27.42], [1.4, 6.5, 25.75], [4.34, 5.98, 26.31], [0.53, 12.14, 37.96], [0.32, 6.45, 37.7], [3.11, 7.64, 37.86], [4.66, 10.97, 36.64], [1.83, 9.92, 36.43], [4.96, 8.56, 36.22], [0.34, 13.24, 34.97], [3.33, 12.42, 34.97], [1.44, 8.49, 33.91], [4.69, 9.89, 33.57], [1.81, 10.97, 33.52], [3.29, 7.56, 32.22], [0.25, 6.46, 32.15], [-0.02, 11.96, 31.85], [1.7, 9.73, 30.77], [4.61, 9.03, 30.59], [3.67, 11.75, 29.66], [3.25, 6.4, 29.32], [0.18, 7.4, 29.38], [1.75, 10.97, 27.9], [4.54, 8.88, 27.21], [1.67, 8.55, 27.85], [3.09, 13.15, 26.58], [5.25, 11.59, 27.62]], "largest_force_eV_per_A": 0.037}, "notes_on_the_results": {"warnings": ["The Fermi level has reached r²SCAN's own conduction band, whose carriers hold it back, so the barriers are less sure. The edges are read just behind the relaxed atoms.", "The joined cell has rearranged, moving an atom of Ge in Y₃Ge₅ by 1.8 Å, and another search could end elsewhere."]}, "run_times": ["structure search with the learned potential PET-MAD and D3 (192 atoms): 260 s on 16 vCPUs (Intel Xeon).", "r²SCAN+rVV10 potentials and edges of a bulk crystal in our DFT code (6 atoms): 4 s on 16 vCPUs (AMD EPYC).", "HSE06 band edges of a bulk crystal in our DFT code (6 atoms): 6 s on 16 vCPUs (AMD EPYC).", "r²SCAN+rVV10 relaxation of a slab in our DFT code, 5 runs (48 to 192 atoms): 43 to 672 s each on 16 vCPUs (AMD EPYC, Intel Xeon).", "r²SCAN+rVV10 single point of a slab in our DFT code, 5 runs (48 to 192 atoms): 28 to 286 s each on 16 vCPUs (AMD EPYC, Intel Xeon)."]}